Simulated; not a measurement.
{"formula": "Li3Pt2P", "space_group": "I4_1/amd", "property": "orbital make-up of the electronic states", "method": {"name": "r²SCAN, with Löwdin's projections of the states", "program": "our DFT code", "known_error": "In our tests on 61 crystals, our DFT code and VASP agreed within 0.05 eV on a centre and 1 point on a share nine times in ten, but another choice of orbitals often changes a share by 10 to 60% of itself, and typically moves a centre by 0.1 eV, or by 0.3 for an early metal's d and 0.7 for a metal's p."}, "notes": ["Our DFT code projects the states on free atoms' orbitals, made orthogonal by Löwdin's method, and our own script averages over energy, so counts and shares are approximate.", "A shell's centre is the mean energy of the middle 80% of its filled states, over all its element's atoms, and its marks are the means around their 10% and 90% points. Its count includes its share of the bonds, so a formally empty shell has one too.", "Energies are from the Fermi level, and states are counted down to −12 eV, or −17 for P 3p. A shell may have gaps between its marks, so its centre is a mean and needn't be a level. Weight in a distant band can pull a mark far out, and the centre too.", "Densities of states are of both spins, and are converged to about 5%, except beside narrow peaks and in dips. Those at the Fermi level are averaged over about 0.1 eV, so beside a steep edge they take in its tail.", "The rest of the states lies in shells that aren't named, such as most elements' outer s, or in no orbital, as between the atoms. Most metals' empty p shells aren't projected on, so their neighbours' counts and shares take in part of that weight.", "These states are calculated without spin–orbit coupling, which would split Pt 5d."], "structure": {"origin_choice": 2, "cell": {"a": 3.874, "c": 20.249}, "sites": [["Li", "4a", 0, 0.75, 0.125], ["Li", "8e", 0, 0.25, 0.0424], ["Pt", "8e", 0, 0.25, 0.2017], ["P", "4b", 0, 0.25, 0.375]], "relaxed_in": "r²SCAN", "starting_structure": "a guess, made by putting other elements into another crystal's structure, and relaxing or resizing it with learned potentials"}, "values": {"filled_shells": {"Pt 5d": {"electrons_per_atom": 9.1, "centre_eV": -3.44, "lower_mark_eV": -5.4, "upper_mark_eV": -2.0}, "P 3p": {"electrons_per_atom": 4.0, "centre_eV": -4.3, "lower_mark_eV": -6.6, "upper_mark_eV": -0.6}}, "states_at_the_fermi_level_per_eV_per_atom": 0.22, "mean_states_per_eV_per_atom_in_ranges_from_the_fermi_level": {"−1.5 to 0 eV": 0.26, "−0.3 to 0 eV": 0.3, "0 to 0.3 eV": 0.19, "0 to 1.5 eV": 0.18}, "shares_at_the_fermi_level_percent": {"P 3p": 37, "Pt 5d": 25, "the rest": 39}, "states_at_the_fermi_level_per_eV_per_atom_of_its_element": {"Pt 5d": 0.16, "P 3p": 0.48}}, "ground_state": {"method": "r²SCAN", "program": "our DFT code", "energy_above_hull_meV_per_atom": 0, "magnetic_order": "none"}, "notes_on_the_results": {"notes": ["Within 1.5 eV of the Fermi level the density of states, per eV and atom and averaged over about 0.1 eV, is highest (0.34) at −0.30 eV. Within 1.5 eV of the Fermi level it is lowest (0.14) at +0.60 eV."]}, "run_times": {"this_property": ["Our DFT code, r²SCAN single point with density of states (12 atoms, 9×9×9 k-mesh, 17×17×17 k-mesh for the density of states): 29 s on 16 vCPUs (Intel Xeon)."]}}